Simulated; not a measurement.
{"property": "energy of slip along a plane", "host": "GaP", "host_structure": "zinc-blende", "slip": "slip by 1/2[1 1 0] on (0 0 1)", "series": ["The slip by 1/2[1 1 0] on (0 0 1) in zinc-blende crystals", "Slip in zinc-blende GaP"], "definition": "It's the generalised stacking-fault energy: the excess over the perfect crystal, for each unit of area, as the crystal above a plane slips on that below. Its highest value is the unstable fault energy, and isn't a dislocation's Peierls barrier. On the straight path the atoms and the cell relax only along the normal. Its second half mirrors its first. No atom relaxes along the vector, and the plane keeps its smallest cell, so a lower route may exist. Where the plane has unlike gaps between its layers of atoms, the curve is for one of them, which the structure shows.", "method": "r²SCAN, with plane waves and PAW, in a leaning periodic cell of 16 atoms with no vacuum, and one slip plane in its 22 Å. The learned potential PET-MAD mapped 143 shifts, up to 1.4 Å to either side of the straight path. It found no route over 4% lower, and r²SCAN's top fell by under 2% when it was shaken and freed sideways. The plane waves faded out smoothly about a cutoff of 360 eV, with Gaussian smearing of 0.05 eV, and energies are taken to zero width. It was relaxed on 7×7×1 (generalised) k-points, and its energy is on 12×12×1. The DFT code's search for lower electronic states ran on each final structure, and included magnetic ones. HSE06, PBEsol and LDA repeated the highest points as single points on r²SCAN's structures, at 300, 300 and 300 eV. The structures were scaled by 0.998 for PBEsol and 0.989 for LDA, which brings the pure host to that functional's own volume. HSE06 took the coarser mesh, and its energies add r²SCAN's change from that to the finer one. There is no spin–orbit coupling, and no vibration or temperature. Neighbours are listed out to 2.88 Å, or to 1.22 times the nearest one's distance if that is more.", "known_errors": "The energy of slip hasn't been checked against measurements. Cells half as long again moved six curves' tops by 0.3% on average. A search on a wider grid, with about four times the points, found no lower unbroken path for any of 20 curves drawn at random.", "geometry_r2SCAN": {"vector_in_the_printed_cells_ang": [0.0, 3.855, 0.0], "its_length_ang": 3.855, "gap_between_the_atomic_planes_ang": 1.363}, "straight_path": {"highest_energy_mJ_per_m2": {"r2SCAN": 2793, "HSE06": 2847, "PBEsol": 2410, "LDA": 2496}, "agreement": "The methods agree on the sign. They span 437, or 17% of their mean size.", "its_share_of_the_vector": 0.5, "steepest_slope_r2SCAN_GPa": 25.81, "curve_r2SCAN": {"share_of_the_vector": [0.071, 0.143, 0.214, 0.286, 0.357, 0.429, 0.5], "energy_mJ_per_m2": [83.1, 336, 762, 1353, 2050, 2600, 2793], "restoring_stress_GPa": [6.06, 12.31, 18.61, 23.99, 25.57, 13.67, 0.0], "expansion_along_the_normal_ang": [0.0, 0.0, 0.0, 0.03, 0.08, 0.24, 0.3], "gap_on_the_mesh_eV": [1.9, 1.69, 1.19, 0.62, 0.03, 0.0, 0.0], "shortest_distance_across_the_plane_ang": ["P–Ga 2.37", "P–Ga 2.40", "P–Ga 2.45", "P–Ga 2.53", "P–Ga 2.65", "P–Ga 2.85", "P–Ga 3.04"]}, "at_the_highest_point_r2SCAN": {"on_the_coarser_mesh_mJ_per_m2": 2774, "nearest_inequivalent_atoms": [{"element": "P", "height_ang": -3.53, "neighbours_ang": "2 Ga at 2.359, 2 Ga at 2.373", "bader_charge_e": -0.9}, {"element": "Ga", "height_ang": -2.15, "neighbours_ang": "2 P at 2.373, 2 P at 2.423", "bader_charge_e": 0.89}, {"element": "P", "height_ang": -0.68, "neighbours_ang": "2 Ga at 2.423", "bader_charge_e": -0.83}, {"element": "Ga", "height_ang": 0.68, "neighbours_ang": "2 P at 2.455", "bader_charge_e": 0.77}, {"element": "P", "height_ang": 2.2, "neighbours_ang": "2 Ga at 2.373, 2 Ga at 2.455", "bader_charge_e": -0.83}, {"element": "Ga", "height_ang": 3.58, "neighbours_ang": "2 P at 2.362, 2 P at 2.373", "bader_charge_e": 0.88}], "cell_ang": [[3.855, 0.0, 0.0], [0.0, 3.855, 0.0], [0.0, -1.928, 22.106]], "atoms_ang": ["Ga 1.928 1.928 0.536", "P 1.928 0.000 1.898", "Ga 0.000 0.000 3.263", "P 0.000 1.928 4.624", "Ga 1.928 1.928 5.992", "P 1.928 0.000 7.351", "Ga 0.000 0.000 8.736", "P 0.000 1.928 10.204", "Ga 1.928 0.000 11.558", "P 1.928 1.928 13.077", "Ga 0.000 1.928 14.462", "P 0.000 0.000 15.827", "Ga 1.928 0.000 17.189", "P 1.928 1.928 18.552", "Ga 0.000 1.928 19.916", "P 0.000 0.000 21.278"]}}, "perfect_crystal_r2SCAN": {"space_group": "F-43m (216)", "unstrained_cell_to_which_the_indices_refer": {"a_ang": 5.452, "b_ang": 5.452, "c_ang": 5.452, "alpha": 90.0, "beta": 90.0, "gamma": 90.0}, "bulk_modulus_at_fixed_shape_and_sites_GPa": 88, "unstrained_gap_eV": 1.85, "atoms": [{"element": "Ga", "neighbours_ang": "4 P at 2.361", "bader_charge_e": 0.92}, {"element": "P", "neighbours_ang": "4 Ga at 2.361", "bader_charge_e": -0.92}]}, "run_times": ["r²SCAN relaxation of the perfect crystal, in the DFT code (2 atoms): 7 s on 8 vCPUs (AMD EPYC).", "a search of paths of slip on the learned potential PET-MAD (10 atoms): 19 s on 16 vCPUs (AMD EPYC).", "r²SCAN single points of the perfect crystal, in the DFT code (16 atoms): 21 s on 8 vCPUs (Intel Xeon).", "r²SCAN relaxations and single points along a slip, in the DFT code, 2 runs (16 atoms): 135 to 500 s each on 16 vCPUs (Intel Xeon, Intel Xeon Platinum 8488C).", "HSE06 single points on r²SCAN's structures, in the DFT code (16 atoms): 194 s on 16 vCPUs (Intel Xeon Platinum 8488C).", "PBEsol search for the perfect crystal's volume, in the DFT code (2 atoms): 5 s on 8 vCPUs (AMD EPYC).", "PBEsol single points on r²SCAN's structures, in the DFT code (16 atoms): 31 s on 16 vCPUs (Intel Xeon).", "LDA search for the perfect crystal's volume, in the DFT code (2 atoms): 5 s on 8 vCPUs (AMD EPYC).", "LDA single points on r²SCAN's structures, in the DFT code (16 atoms): 31 s on 16 vCPUs (Intel Xeon 6975P-C)."]}